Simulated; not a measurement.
{"property": "nucleation of a metal on a surface: a small cluster, flat against heaped", "metal": "Rh", "atoms": 2, "substrate": "Pt(111)", "series": ["Rh clusters on Pt(111), by the number of atoms", "Clusters of 2 atoms on Pt(111), by the metal", "Clusters of 2 Rh atoms, by the substrate"], "slab": "The slab was cut from the bulk crystal, and its lowest 32 atoms are held. Its cell has 64 atoms.", "method": "Plane-wave PAW DFT, with a dipole correction, a 3×3 k-mesh and 0.15 eV of Gaussian smearing, from which the energies are extrapolated to none. r²SCAN+rVV10 (cutoff 570 eV) chose the structures. RPBE (420 eV) and PBEsol (420 eV) relaxed those again wherever they give a value, with no wider search. Each of these has its own lattice constant. In the DFT code each final energy had a search for lower electronic states with collinear spins, which doesn't try every magnetic order. There is no spin–orbit, zero-point or thermal term, and no vibrations were calculated. The free atom is in each method's lowest state, which needn't be the real atom's.", "search": "The learned potentials PET-MAD-S v1.6.0 and PET-OMat-S v1.0.0 (with D3) relaxed 200 random, grown and altered starts, and any that split or came within 4.3 Å of its periodic image was dropped. r²SCAN+rVV10 at 450 eV on a 2×2 k-mesh shifted off Γ began to relax 6 of their low structures, and went on with 2, of which 1 had the full settings. A potential also chose some of the relaxations' steps, but every structure here ends on DFT's own forces (at most 0.06 eV/Å, or 0.08 in the other relaxed methods).", "definitions": "A cluster is heaped if an atom sits on top of others, or stands over 1.2 Å above one and clearly further from the slab, so an upright one counts. Any other is called flat, and can be tilted, puckered or even three-dimensional. Either may be a saddle. One under which a bond of the slab has parted counts apart, as reacted. Reactions, alloying and defects weren't searched for. But for their difference, the energies are of the lower of flat and heaped, and a positive binding is a gain.", "known_errors": "This method missed our own marks against measurements. In r²SCAN+rVV10, dimers' binding on metals had a median error of 47% (0.09 eV; always guessing the measured median gives 34%), too strong in 6 of 14, with the right sign in 10 of 11 changes over 0.1 eV. Lone atoms' binding, nearly all on metals, had a median error of 26% (0.53 eV; always guessing the measured median gives 15%), too strong in 21 of 26, with the right sign in 48 of 62 changes over 0.1 eV. Whether the flat cluster of six is the lower gave the observed wetting in 50 of 59 pairs, and wrongly said 'wets' in 9 and 'does not wet' in 0, while guessing that metals alone are wetted gets 50. No nitride, silica or passivated face was among these. A search of twice the effort from another seed, on 25 random pairs of this sort, ended over 0.1 eV lower for 8 of 129 structures and as much higher for 1 (by at most 1.2 eV, or 11% of that one's binding against free atoms). It found 6 forms that the first hadn't, and missed 3. With a denser mesh (and a metal one layer thicker) or a wider sheet, the binding per atom of 12 clusters of four against free atoms moved by at most 0.09 eV (2%). Heaped less flat moved by at most 0.11 eV (10% of its mean size), but for one case whose new search missed the lowest heap, by 2.0 eV.", "doubts": ["Some of these results are doubtful; see the notes after them."], "energies_eV": {"binding per atom, against lone adatoms": {"r²SCAN+rVV10": 0.35, "RPBE": 0.26, "PBEsol": 0.36}, "binding of the last atom, against a lone adatom": {"r²SCAN+rVV10": 0.71, "RPBE": 0.53, "PBEsol": 0.72}, "energy per atom over the bulk metal": {"r²SCAN+rVV10": 1.27, "RPBE": 1.12, "PBEsol": 1.51}, "binding per atom, against free atoms": {"r²SCAN+rVV10": 4.52, "RPBE": 3.86, "PBEsol": 5.16}}, "agreement_on_the_sign": {"binding per atom, against lone adatoms": "all 3 methods agree"}, "forms_not_found": {"heaped": "The potentials' search gave no heaped structure, so DFT tried none."}, "structures_in_r²SCAN+rVV10": {"surface_cell_ang": [[11.1, 0.0], [5.55, 9.62]], "flat": {"shape": "a line", "raised_atoms": 0, "distances_between_neighbours_ang": [2.42], "each_atom's_nearest_in_the_slab_ang": ["Pt 2.51, Pt 2.57, Pt 2.65", "Pt 2.51, Pt 2.57, Pt 2.65"], "heights_over_the_clean_slab's_highest_atom_but_H_ang": [1.94, 1.94], "largest_move_of_a_slab_atom_but_H_ang": 0.17, "bader_charge_e": 0.42, "atoms'_Hirshfeld_moments_muB": [1.3, 1.3], "moment_of_the_cell_muB": 5.6, "work_function_eV": 4.92, "binding_within_the_cluster_lifted_off_and_frozen_eV": 2.27, "binding_of_that_frozen_cluster_to_the_slab_eV": 6.77, "distance_to_its_periodic_image_ang": 8.7, "atoms_from_its_middle_ang": ["Rh -0.60 -1.05 0.00", "Rh 0.60 1.05 0.00"], "nearest_slab_atoms_ang": ["Pt 0.71 -2.00 -1.92", "Pt 2.09 0.39 -1.92", "Pt -0.92 0.53 -2.00", "Pt -2.23 -1.98 -1.88", "Pt 0.60 2.92 -1.88"]}}, "lone_adatom": {"binding_against_the_free_atom_eV": {"r²SCAN+rVV10": 4.17, "RPBE": 3.6, "PBEsol": 4.8}, "in_r²SCAN+rVV10": {"each_atom's_nearest_in_the_slab_ang": ["Pt 2.48, Pt 2.48, Pt 2.50"], "heights_over_the_clean_slab's_highest_atom_but_H_ang": [1.82], "largest_move_of_a_slab_atom_but_H_ang": 0.16, "bader_charge_e": 0.27, "atoms'_Hirshfeld_moments_muB": [1.2], "moment_of_the_cell_muB": 6.1, "work_function_eV": 5.19}}, "free_atom's_unpaired_electrons": {"r²SCAN+rVV10": 3.0, "RPBE": 3.0, "PBEsol": 3.0}, "bulk_metal_cohesive_energy_eV": {"r²SCAN+rVV10": 5.79, "RPBE": 4.99, "PBEsol": 6.68}, "clean_slab_in_r²SCAN+rVV10": {"work_function_eV": 5.83}, "notes_on_the_results": {"doubts": ["Under the lone adatom, the slab's own moment changed by +5 μB in r²SCAN+rVV10.", "The program questioned the state or energy of the clean slab in r²SCAN+rVV10 (unconfirmed_nonmagnetic_state)."]}, "run_times": ["search for a cluster's structures on the learned potential PET-MAD-S v1.6.0, 2 runs (65 to 66 atoms): 117 to 312 s each on 8 vCPUs (AMD EPYC).", "search for a cluster's structures on the learned potential PET-OMat-S v1.0.0, 2 runs (65 to 66 atoms): 59 to 200 s each on 8 vCPUs (AMD EPYC).", "r²SCAN+rVV10 points of a first look at a cluster (first steps chosen on PET-MAD-S v1.6.0, corrected to them), in the DFT code, 5 runs (65 to 66 atoms): 242 to 761 s each on 8 vCPUs (AMD EPYC, Intel Xeon).", "r²SCAN+rVV10 points of a first look at a cluster (first steps chosen on PET-OMat-S v1.0.0, corrected to them), in the DFT code, 5 runs (65 to 66 atoms): 258 to 661 s each on 8 vCPUs (AMD EPYC, Intel Xeon).", "r²SCAN+rVV10 points that relax a cluster, with the search for lower states (first steps chosen on PET-OMat-S v1.0.0, corrected to them), in the DFT code, 2 runs (65 to 66 atoms): 1,880 to 3,477 s each on 16 vCPUs (AMD EPYC, Intel Xeon).", "RPBE points that relax a cluster, with the search for lower states (first steps chosen on PET-OMat-S v1.0.0, corrected to them), in the DFT code, 2 runs (65 to 66 atoms): 610 to 786 s each on 16 vCPUs (AMD EPYC, Intel Xeon).", "PBEsol points that relax a cluster, with the search for lower states (first steps chosen on PET-OMat-S v1.0.0, corrected to them), in the DFT code, 2 runs (65 to 66 atoms): 304 to 380 s each on 16 vCPUs (AMD EPYC, Intel Xeon).", "r²SCAN+rVV10 single points of a cluster lifted off its slab, with the search for lower states, in the DFT code (2 atoms): 687 s on 8 vCPUs (Intel Xeon).", "r²SCAN+rVV10 relaxation of a bulk metal in the DFT code, 2 runs (1 atoms): 10 to 12 s each on 8 vCPUs (AMD EPYC).", "r²SCAN+rVV10 relaxation of a clean slab (64 atoms): 1,305 s on 16 vCPUs (AMD EPYC).", "test of whether clusters break a slab's bonds, on the learned potential PET-MAD-S v1.6.0 (68 atoms): 292 s on 4 vCPUs (AMD EPYC).", "test of whether clusters break a slab's bonds, on the learned potential PET-OMat-S v1.0.0 (68 atoms): 138 s on 4 vCPUs (AMD EPYC).", "r²SCAN+rVV10 points that relax a cluster (first steps chosen on PET-OMat-S v1.0.0, corrected to them), in the DFT code, 2 runs (65 atoms): 109 to 134 s each on 8 vCPUs (AMD EPYC).", "RPBE relaxation of a bulk metal in the DFT code, 2 runs (1 atoms): 8 s each on 8 vCPUs (AMD EPYC).", "RPBE relaxation of a clean slab, 2 runs (64 atoms): 14 to 230 s each on 16 vCPUs (AMD EPYC).", "PBEsol relaxation of a bulk metal in the DFT code, 2 runs (1 atoms): 7 to 8 s each on 8 vCPUs (AMD EPYC).", "PBEsol relaxation of a clean slab, 2 runs (64 atoms): 18 to 236 s each on 16 vCPUs (AMD EPYC).", "r²SCAN+rVV10 single point of a clean slab, with the search for lower states, in the DFT code (64 atoms): 1,321 s on 16 vCPUs (AMD EPYC).", "r²SCAN+rVV10 states of a free atom in the DFT code (1 atoms): 56 s on 8 vCPUs (AMD EPYC).", "RPBE single point of a clean slab, with the search for lower states, in the DFT code (64 atoms): 271 s on 16 vCPUs (AMD EPYC).", "RPBE states of a free atom in the DFT code (1 atoms): 13 s on 8 vCPUs (AMD EPYC).", "PBEsol single point of a clean slab, with the search for lower states, in the DFT code (64 atoms): 246 s on 16 vCPUs (AMD EPYC).", "PBEsol states of a free atom in the DFT code (1 atoms): 15 s on 8 vCPUs (AMD EPYC)."]}